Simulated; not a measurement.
{"series": "Local modes of Hf_Al–H_i in rhombohedral LaAlO₃, by charge", "what_changes": "the charge", "about": "These values are gathered from the members' own records, and the series may have further members that aren't given here. A pair of members is compared in the methods that have both. The methods disagree on it if two put it in opposite orders, each by more than any stated margin, and it's otherwise too close to tell if one is within that margin. Signs are counted likewise. A percentage is null where the mean size is within the margin. Agreement between methods doesn't show that they're right.", "quantities": [{"quantity": "the harmonic wavenumber of the highest local vibrational mode of the defect's light atoms and their neighbours, in cm⁻¹", "methods_and_checks": ["Plane-wave PAW DFT in VASP, by finite displacements, in cells of 64 to 224 sites. Each method relaxes the defect itself, on one fixed lattice. A mode counts as local only outside the host's phonon bands, so a defect with none may still vibrate faster than one whose mode lies in a gap between them. Another method's value is for the mode that is highest in r²SCAN, though it may not be that method's own highest. It's r²SCAN's value times their ratio, which may be from a smaller cell or fewer k-points. A small v is a vacancy. For modes of H, r²SCAN passed a check against 43 measured lines, mostly stretches, in Si, Ge, III–V and II–VI compounds and oxides. Taking the anharmonic fundamental where one is given, it was 3.3% off on average and 12% at worst, and its changes between defects in one host were 15% off, with the right sign in all 61 that were over 3%. Ten of those stretches have only a harmonic value, which was 5% too high on average. With the same anharmonic shifts, HSE06 was about 4% off (mostly too high), PBEsol 6% (mostly too low) and RPBE 3%."], "members": [{"member": "0", "note": "In r²SCAN it lies 113% above the host's phonon bands. The light atom with the largest share is H (98%), which is nearest to Hf at 1.89 Å and O at 2.05 Å.", "r²SCAN": 1633.0, "HSE06": 1646.0, "PBEsol": 1595.0, "RPBE": 1604.0}, {"member": "+1", "note": "In r²SCAN it lies 47% above the host's phonon bands. The light atom with the largest share is H (97%), which is nearest to O at 1.54 Å and Hf at 2.06 Å. It's sensitive to the cell's size.", "r²SCAN": 1124.0, "PBEsol": 1126.0, "RPBE": 1135.0}], "agreement": {"margin": 10.0, "all methods": {"on_each_member's_sign": {"agree": 2, "disagree": 0}, "on_each_pair's_order": {"agree": 1, "disagree": 0}}, "PBEsol against r²SCAN": {"on_each_member's_sign": {"agree": 2, "disagree": 0}, "on_each_pair's_order": {"agree": 1, "disagree": 0}, "mean_difference": -18.0, "mean_absolute_difference_as_percent_of_the_mean_size": 1.5, "mean_absolute_difference_in_changes_between_members_as_percent_of_their_mean_size": 7.9}, "RPBE against r²SCAN": {"on_each_member's_sign": {"agree": 2, "disagree": 0}, "on_each_pair's_order": {"agree": 1, "disagree": 0}, "mean_difference": -9.0, "mean_absolute_difference_as_percent_of_the_mean_size": 1.5, "mean_absolute_difference_in_changes_between_members_as_percent_of_their_mean_size": 7.9}}}]}